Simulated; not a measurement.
{"series": "Adsorption of the hydrides of group 15 on TiN(111), with a full layer of NH in the places of the next N, beyond DFT", "what_changes": "the element", "about": "These values are gathered from the members' own records, and the series may have further members that aren't given here. A pair of members is compared in the methods that have both. The methods disagree on it if two put it in opposite orders, each by more than any stated margin, and it's otherwise too close to tell if one is within that margin. Signs are counted likewise. A percentage is null where the mean size is within the margin. Agreement between methods doesn't show that they're right.", "quantities": [{"quantity": "adsorption energy, in eV", "methods_and_checks": ["Plane-wave PAW DFT, with one adsorbate in a periodic slab's cell. A learned potential proposed the poses, r²SCAN+rVV10 relaxed the best, and the other functionals took its lowest structure, which they relaxed again on metals and left as it was elsewhere, so another form may be lower in them. Each value is for the lowest structure found in which the adsorbate stays whole, counted from the clean slab and the free adsorbate, and is negative for binding. A member that reacted in every start, or in effect in its lowest structure, is missing. Reactions weren't searched for and no barrier was calculated, so a member with no remark on a lower product may be only metastable too. Members can also differ in their cell, as each one's coverage shows, and unlike surfaces in their slab's thickness and in how fully they're ended. The methods beyond DFT are single points on r²SCAN+rVV10's structures. The RPA takes the whole slab and PBEsol's orbitals, and rSE adds renormalised single excitations. A CCSD(T)-corrected value is RPA+rSE's on the slab, or failing that r²SCAN+rVV10's, plus CCSD(T)'s difference from it on a capped cluster."], "members": [{"member": "NH3", "note": "1.1 per nm²; hydrogen-bonded; in r²SCAN+rVV10 its class is unchecked against measurements; in RPA its class is unchecked against measurements", "RPA": -0.16, "r²SCAN+rVV10": -0.23, "rev-vdW-DF2": -0.2, "vdW-DF2": -0.2}, {"member": "PH3", "note": "1.1 per nm²; no bond to the surface; in r²SCAN+rVV10 its class is unchecked against measurements; in RPA its class is unchecked against measurements", "RPA": -0.16, "r²SCAN+rVV10": -0.21, "rev-vdW-DF2": -0.2, "vdW-DF2": -0.21}], "agreement": {"margin": 0.05, "all methods": {"on_each_member's_sign": {"agree": 2, "disagree": 0}, "on_each_pair's_order": {"agree": 0, "disagree": 0, "too_close_to_tell": 1}}, "r²SCAN+rVV10 against RPA": {"on_each_member's_sign": {"agree": 2, "disagree": 0}, "on_each_pair's_order": {"agree": 0, "disagree": 0, "too_close_to_tell": 1}, "mean_difference": -0.06, "mean_absolute_difference_as_percent_of_the_mean_size": 37.5, "mean_absolute_difference_in_changes_between_members_as_percent_of_their_mean_size": null}, "rev-vdW-DF2 against RPA": {"on_each_member's_sign": {"agree": 2, "disagree": 0}, "on_each_pair's_order": {"agree": 0, "disagree": 0, "too_close_to_tell": 1}, "mean_difference": -0.04, "mean_absolute_difference_as_percent_of_the_mean_size": 25.0, "mean_absolute_difference_in_changes_between_members_as_percent_of_their_mean_size": null}, "vdW-DF2 against RPA": {"on_each_member's_sign": {"agree": 2, "disagree": 0}, "on_each_pair's_order": {"agree": 0, "disagree": 0, "too_close_to_tell": 1}, "mean_difference": -0.045, "mean_absolute_difference_as_percent_of_the_mean_size": 28.1, "mean_absolute_difference_in_changes_between_members_as_percent_of_their_mean_size": null}}}]}